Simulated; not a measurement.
{"material": "I4/mcm CuAl₂(110) on P4/nmm CaHI(001)", "family": "metals on semiconductors and insulators", "design": {"substrate": "CaHI", "film": "CuAl2", "fit": 1}, "method": "One abrupt interface between two stoichiometric slabs in vacuum, at 0 K, with the film strained to the substrate. Indices are on the axes of each space group's standard setting. Each crystal was relaxed beforehand in r²SCAN+rVV10 in VASP. The learned potential PET-MAD ranked its faces and endings, and with D3 chose the arrangement, and but for magnetic metals and some other magnets set the film's thinning and inner displacements and each slab's far face, which DFT holds as they are. r²SCAN+rVV10 in our DFT code (PAW, 480 eV, dipole correction) relaxed up to 6 Å on each side of the interface, and the same atoms of each slab alone, for up to three pairs of endings. The values are those of the pair with the highest work of separation less the cost of its two cuts, which is the potential's less what the bare slabs gain in DFT. Band edges are those of the unstrained bulk crystals in HSE06, plus any spin–orbit shift from r²SCAN in VASP, lined up by the atoms' potentials in each slab's middle, and followed to the interface along any field there.", "check_against_measurements": {"summary": "The barriers were compared with published measurements on 249 pairs, whatever face was measured and with a pair's two barriers related by its measured gap, and were 0.45 eV off for electrons and 0.53 for holes (root mean square), with the largest misses on wide gaps. Their differences between two substrates under one metal beat predicting none, though for electrons only narrowly without the gaps of over 5 eV, but those between two metals on one substrate didn't: they were 0.44 eV off against 0.38, though 70% of those measured at 0.2 eV or more had the right sign. The works were compared with those of 62 pairs, mostly from liquid drops on ceramics or glass and then raised by 28% (the median by which the solid metals' calculated surface energies exceed their liquids' measured surface tensions), and were 0.76 J/m² too high on average, most of all on nitrides, SiC and diamond, and their differences were worse than predicting none (1.04 against 0.54 J/m²). The dipole is unchecked. Where two metals' barriers were calculated to differ by 0.65 eV or more, the measured difference was typically a third of that, so a ranking of metals is the calculation's, and may not hold in real contacts. The 25 electron barriers that were calculated at 0.6 eV or less, with 1.5 eV or more for holes, were 0.5 eV too low on average. About a fifth of the library was added after this comparison: most of its magnets, ordered alloys and semimetals, every crystal of over 24 atoms, and those with Pr, Nd or a noble gas. Eleven electron barriers with those metals, seven of them Cr's, were then 0.77 eV off, or 0.43 without Cr on BN, which was 2.2 eV too low. Three more were stopped unfinished.", "properties": {"electron barrier": {"bar": "missed, with an error in a change of substrate of 0.63 eV, against a bar of 0.40 and 1.31 for predicting no change", "least_change_taken_as_resolved": "0.65 eV"}, "hole barrier": {"bar": "missed, with an error in a change of substrate of 0.80 eV, against a bar of 0.40 and 1.71 for predicting no change", "least_change_taken_as_resolved": "0.8 eV"}}, "failed": {"a barrier's change between two metals on one substrate": "an error of 0.44 eV, against a bar of 0.40 and 0.38 for predicting no change", "work of separation": "an error in a change of 1.04 J/m², against a bar of 0.45 and 0.54 for predicting no change"}}, "known_limit": "Against measurements of liquid metals on crystals with a gap, this method's works of separation did worse than predicting no change. They are those of ideal, clean faces, and can be many times the measured ones, above all on diamond, SiC and nitrides.", "warnings": ["Nothing tests how far the two crystals would react in time, or whether this interface could be grown. Other faces, endings or oxygen contents can give very different values."], "substrate": {"formula": "CaHI", "space_group": "P4/nmm", "lattice_lengths_A": [4.012, 4.012, 8.758], "face": "(001)", "cells_in_the_ending": 1, "outer_planes_before_relaxing": "I, Ca at 1.6 Å, H₂ at 2.8 Å", "on_the_relaxed_bare_face": "each element's outermost atom lies at a depth of 0.0 Å for I, 1.6 Å for Ca and 2.8 Å for H", "hse06_gap_eV": 3.91, "r2scan_rvv10_gap_without_spin_orbit_coupling_eV": 3.6, "spin_orbit_coupling_included": true, "bare_ionisation_energy_eV": 6.61, "bare_electron_affinity_eV": 2.7}, "film": {"formula": "CuAl2", "space_group": "I4/mcm", "lattice_lengths_A": [5.99, 5.99, 4.791], "face": "(110)", "cells_in_the_ending": 1, "outer_planes_before_relaxing": "Al, Cu₂ at 0.8 Å, Al at 1.5 Å, Al₂ at 2.9 Å", "on_the_relaxed_bare_face": "each element's outermost atom lies at a depth of 0.0 Å for Al and 0.6 Å for Cu", "note": "The lattice lengths are the unstrained crystal's, and the bare levels the strained film's.", "bare_work_function_eV": 4.4}, "fit": "5 cells of CuAl₂(110) on 6 of CaHI(001), with [1-13] along [100], in 96.6 Å² and 198 atoms; the film is strained by −0.8% and −4.1% in the plane and +1.9% along its normal", "values": {"electron_barrier_eV": 1.02, "hole_barrier_eV": 2.9, "work_of_separation_J_per_m2": 0.26, "shortest_distance_across_A": 3.15, "interface_dipole_eV": 0.68}, "standard_errors": {}, "definitions": {"electron_barrier_eV": "The substrate's conduction edge less the Fermi level.", "hole_barrier_eV": "The Fermi level less the substrate's valence edge.", "work_of_separation_J_per_m2": "The energy to part the interface into two relaxed slabs, with the film still strained.", "shortest_distance_across_A": "The shortest distance between an atom of the substrate and one of the film.", "interface_dipole_eV": "How far joining raises the film's levels against the substrate's, from where a common vacuum level puts them."}, "search": ["the learned potential PET-MAD, with D3's dispersion, relaxed 32 placings of 2 pairs of endings, and has a work of separation of 0.36 J/m² for this one", "CaHI ends, before relaxing and in one cell of its face, in I, Ca at 1.6 Å, H₂ at 2.8 Å", "CuAl₂ ends, before relaxing and in one cell of its face, in Al, Cu₂ at 0.8 Å, Al at 1.5 Å, Al₂ at 2.9 Å"], "other_endings": ["in the same DFT with CuAl₂ ending in Al₂, Al at 1.3 Å, Cu₂ at 2.1 Å, Al at 2.9 Å, which ranks 0.03 J/m² behind: electron barrier 1.63 eV, hole barrier 2.28 eV, dipole +0.16 eV and work of separation 0.24 J/m², with a bare work function of 4.49 eV for CuAl₂ and Al–I nearest across (its joined cell's furthest atom, of Al, moved 0.21 Å)"], "bonding": "shortest distance across 3.15 Å (Al–I, the film's atom first); contacts within 1.17 times their covalent radii and 0.7 Å of both atoms' shortest: none", "structure": {"cell_A": [[-8.023, 0.0, 0.0], [-4.012, -12.035, 0.0], [0.0, 0.0, 51.2]], "symbols": "I Ca H H Ca I I Ca H H Ca I I Ca H H Ca I I Ca H H Ca I I Ca H H Ca I I Ca H H Ca I I Ca H H Ca I I Ca H H Ca I I Ca H H Ca I I Ca H H Ca I I Ca H H Ca I I Ca H H Ca I I Ca H H Ca I I Ca H H Ca I I Ca H H Ca I I Ca H H Ca I I Ca H H Ca I I Ca H H Ca I Al Al Al Cu Cu Al Al Al Al Cu Cu Al Al Al Al Cu Cu Al Al Al Al Cu Cu Al Al Al Al Cu Cu Al Al Al Al Cu Cu Al Al Al Al Cu Cu Al Al Al Al Cu Cu Al Al Al Al Cu Cu Al Al Al Al Cu Cu Al Al Al Al Cu Cu Al Al Al Al Cu Cu Al Al Al Al Cu Cu Al Al Al Al Cu Cu Al Al Al Al Cu Cu Al", "substrate_atoms": 108, "positions_from_the_learned_potential_A": [[-6.01, -8.02, 6.83], [-8.02, -6.02, 8.43], [-8.02, -8.02, 9.64], [-6.02, -6.02, 9.64], [-6.02, -8.02, 10.85], [-8.02, -6.02, 12.42], [-6.02, -8.02, 15.61], [-8.02, -6.02, 17.18], [-8.02, -8.02, 18.39], [-6.02, -6.02, 18.39], [-6.02, -8.02, 19.61], [-8.02, -6.02, 21.18], [-6.02, -8.02, 24.37], [-8.03, -6.02, 25.9], [-8.03, -8.02, 27.13], [-6.02, -6.02, 27.14], [-6.04, -8.02, 28.31], [-8.02, -6.03, 29.92], [-6.01, -4.01, 6.83], [-8.02, -2.01, 8.43], [-8.02, -4.01, 9.64], [-6.02, -2.01, 9.64], [-6.02, -4.01, 10.85], [-8.02, -2.01, 12.42], [-6.02, -4.01, 15.61], [-8.02, -2.01, 17.18], [-8.02, -4.01, 18.39], [-6.02, -2.01, 18.39], [-6.02, -4.01, 19.61], [-8.02, -2.01, 21.18], [-6.02, -4.01, 24.37], [-8.03, -2.0, 25.9], [-8.03, -4.01, 27.13], [-6.03, -2.0, 27.14], [-6.02, -4.01, 28.3], [-8.01, -2.05, 29.94], [-10.03, -8.02, 6.83], [-4.01, -6.02, 8.43], [-4.01, -8.02, 9.64], [-2.01, -6.02, 9.64], [-10.03, -8.02, 10.85], [-4.01, -6.02, 12.42], [-10.03, -8.02, 15.61], [-4.01, -6.02, 17.18], [-4.01, -8.02, 18.39], [-2.01, -6.02, 18.39], [-10.03, -8.02, 19.61], [-4.01, -6.02, 21.18], [-10.03, -8.02, 24.37], [-4.01, -6.02, 25.9], [-4.01, -8.02, 27.16], [-2.02, -6.02, 27.14], [-10.02, -8.02, 28.32], [-4.02, -5.98, 29.93], [-2.0, -4.01, 6.83], [-4.01, -2.01, 8.43], [-4.01, -4.01, 9.64], [-2.01, -2.01, 9.64], [-2.01, -4.01, 10.85], [-4.01, -2.01, 12.42], [-2.01, -4.01, 15.61], [-4.01, -2.01, 17.18], [-4.01, -4.01, 18.39], [-2.01, -2.01, 18.39], [-2.01, -4.01, 19.61], [-4.01, -2.01, 21.18], [-2.01, -4.01, 24.37], [-4.01, -2.01, 25.9], [-4.01, -4.01, 27.13], [-2.0, -2.0, 27.14], [-2.01, -4.01, 28.31], [-4.02, -2.0, 29.92], [-2.0, -0.0, 6.83], [-8.02, -10.03, 8.43], [-4.01, -0.0, 9.64], [-6.02, -10.03, 9.64], [-2.01, 0.0, 10.85], [-8.02, -10.03, 12.42], [-2.01, 0.0, 15.61], [-8.02, -10.03, 17.18], [-4.01, 0.0, 18.39], [-6.02, -10.03, 18.39], [-2.01, 0.0, 19.61], [-8.02, -10.03, 21.18], [-2.01, 0.0, 24.37], [-8.03, -10.03, 25.91], [-8.03, -12.03, 27.12], [-6.01, -10.03, 27.14], [-2.02, -0.0, 28.32], [-8.03, -10.03, 29.92], [-6.01, -0.0, 6.83], [-4.01, -10.03, 8.43], [-8.02, -0.0, 9.64], [-10.03, -10.03, 9.64], [-6.02, 0.0, 10.85], [-4.01, -10.03, 12.42], [-6.02, 0.0, 15.61], [-4.01, -10.03, 17.18], [0.0, 0.0, 18.39], [-10.03, -10.03, 18.39], [-6.02, 0.0, 19.61], [-4.01, -10.03, 21.18], [-6.02, 0.0, 24.37], [-4.01, -10.03, 25.9], [-0.0, -0.0, 27.16], [-10.05, -10.03, 27.14], [-6.01, -0.0, 28.32], [-4.02, -10.03, 29.94], [-8.74, -11.29, 44.37], [-3.45, -1.65, 44.37], [-6.1, -11.28, 43.17], [-10.11, -11.28, 42.19], [-8.1, -10.08, 42.17], [-4.09, -0.45, 41.44], [-6.71, -10.11, 40.06], [-1.47, -0.42, 40.05], [-4.09, -0.45, 38.73], [-8.1, -10.08, 37.93], [-10.1, -11.29, 37.92], [-6.09, -11.28, 37.09], [-8.72, -11.3, 35.79], [-3.46, -1.64, 35.78], [-6.08, -11.27, 34.37], [-2.08, -1.66, 33.69], [-8.1, -0.45, 33.64], [-4.09, -0.47, 33.12], [-0.72, -1.66, 44.37], [-7.46, -4.06, 44.37], [-6.1, -1.66, 43.17], [-2.08, -1.65, 42.19], [-8.1, -0.45, 42.17], [-8.1, -2.86, 41.44], [-6.71, -0.48, 40.06], [-5.48, -2.83, 40.05], [-8.1, -2.86, 38.73], [-8.1, -0.45, 37.94], [-2.08, -1.65, 37.91], [-6.1, -1.66, 37.1], [-0.69, -1.68, 35.79], [-7.46, -4.04, 35.78], [-6.11, -1.68, 34.38], [-6.09, -4.07, 33.64], [-4.08, -2.88, 33.62], [-8.1, -2.85, 33.04], [-8.74, -6.48, 44.37], [-7.46, -8.87, 44.37], [-6.1, -6.47, 43.17], [-10.11, -6.47, 42.19], [-8.1, -5.26, 42.17], [-8.1, -7.67, 41.44], [-6.71, -5.3, 40.06], [-5.48, -7.64, 40.05], [-8.1, -7.67, 38.73], [-8.1, -5.26, 37.93], [-10.1, -6.47, 37.91], [-6.09, -6.47, 37.09], [-8.72, -6.49, 35.79], [-7.47, -8.86, 35.79], [-6.08, -6.46, 34.38], [-6.09, -8.87, 33.68], [-4.08, -7.68, 33.65], [-8.1, -7.67, 33.12], [-4.73, -4.07, 44.37], [-3.45, -6.46, 44.37], [-2.09, -4.06, 43.17], [-6.1, -4.06, 42.19], [-4.09, -2.86, 42.17], [-4.09, -5.27, 41.44], [-2.7, -2.89, 40.06], [-9.49, -5.23, 40.05], [-4.09, -5.27, 38.73], [-4.09, -2.86, 37.93], [-6.09, -4.06, 37.91], [-2.08, -4.06, 37.08], [-4.72, -4.09, 35.78], [-3.47, -6.44, 35.79], [-2.08, -4.07, 34.36], [-10.1, -6.48, 33.69], [-8.1, -5.26, 33.61], [-4.08, -5.28, 33.04], [-4.73, -8.88, 44.37], [-11.47, -11.28, 44.37], [-10.11, -8.88, 43.17], [-6.1, -8.88, 42.19], [-4.09, -7.67, 42.17], [-4.09, -10.08, 41.44], [-2.7, -7.7, 40.06], [-9.49, -10.05, 40.05], [-4.09, -10.08, 38.73], [-4.09, -7.67, 37.94], [-6.09, -8.87, 37.91], [-10.11, -8.88, 37.1], [-4.71, -8.9, 35.79], [-11.49, -11.26, 35.79], [-10.12, -8.9, 34.38], [-10.11, -11.3, 33.68], [-8.1, -10.09, 33.61], [-4.08, -10.08, 33.03]], "relaxed_positions_A": [[-6.01, -8.02, 6.83], [-8.02, -6.02, 8.43], [-8.02, -8.02, 9.64], [-6.02, -6.02, 9.64], [-6.02, -8.02, 10.85], [-8.02, -6.02, 12.42], [-6.02, -8.02, 15.61], [-8.02, -6.02, 17.18], [-8.02, -8.02, 18.39], [-6.02, -6.02, 18.39], [-6.02, -8.02, 19.61], [-8.02, -6.02, 21.18], [-6.02, -8.02, 24.37], [-8.02, -6.02, 25.92], [-8.02, -8.02, 27.11], [-6.01, -6.02, 27.12], [-6.03, -8.02, 28.31], [-8.02, -6.02, 29.86], [-6.01, -4.01, 6.83], [-8.02, -2.01, 8.43], [-8.02, -4.01, 9.64], [-6.02, -2.01, 9.64], [-6.02, -4.01, 10.85], [-8.02, -2.01, 12.42], [-6.02, -4.01, 15.61], [-8.02, -2.01, 17.18], [-8.02, -4.01, 18.39], [-6.02, -2.01, 18.39], [-6.02, -4.01, 19.61], [-8.02, -2.01, 21.18], [-6.02, -4.01, 24.37], [-8.02, -2.0, 25.91], [-8.02, -4.01, 27.11], [-6.02, -2.0, 27.12], [-6.02, -4.01, 28.3], [-8.02, -2.02, 29.88], [-10.03, -8.02, 6.83], [-4.01, -6.02, 8.43], [-4.01, -8.02, 9.64], [-2.01, -6.02, 9.64], [-10.03, -8.02, 10.85], [-4.01, -6.02, 12.42], [-10.03, -8.02, 15.61], [-4.01, -6.02, 17.18], [-4.01, -8.02, 18.39], [-2.01, -6.02, 18.39], [-10.03, -8.02, 19.61], [-4.01, -6.02, 21.18], [-10.03, -8.02, 24.37], [-4.01, -6.02, 25.91], [-4.01, -8.02, 27.14], [-2.01, -6.02, 27.12], [-10.02, -8.02, 28.31], [-4.02, -6.0, 29.88], [-2.0, -4.01, 6.83], [-4.01, -2.01, 8.43], [-4.01, -4.01, 9.64], [-2.01, -2.01, 9.64], [-2.01, -4.01, 10.85], [-4.01, -2.01, 12.42], [-2.01, -4.01, 15.61], [-4.01, -2.01, 17.18], [-4.01, -4.01, 18.39], [-2.01, -2.01, 18.39], [-2.01, -4.01, 19.61], [-4.01, -2.01, 21.18], [-2.01, -4.01, 24.37], [-4.01, -2.01, 25.92], [-4.01, -4.01, 27.12], [-2.0, -2.0, 27.12], [-2.0, -4.01, 28.3], [-4.02, -2.0, 29.85], [-2.0, -0.0, 6.83], [-8.02, -10.03, 8.43], [-4.01, -0.0, 9.64], [-6.02, -10.03, 9.64], [-2.01, 0.0, 10.85], [-8.02, -10.03, 12.42], [-2.01, 0.0, 15.61], [-8.02, -10.03, 17.18], [-4.01, 0.0, 18.39], [-6.02, -10.03, 18.39], [-2.01, 0.0, 19.61], [-8.02, -10.03, 21.18], [-2.01, 0.0, 24.37], [-8.02, -10.03, 25.93], [-8.02, -12.04, 27.11], [-6.0, -10.03, 27.12], [-2.02, -0.0, 28.31], [-8.02, -10.03, 29.85], [-6.01, -0.0, 6.83], [-4.01, -10.03, 8.43], [-8.02, -0.0, 9.64], [-10.03, -10.03, 9.64], [-6.02, 0.0, 10.85], [-4.01, -10.03, 12.42], [-6.02, 0.0, 15.61], [-4.01, -10.03, 17.18], [0.0, 0.0, 18.39], [-10.03, -10.03, 18.39], [-6.02, 0.0, 19.61], [-4.01, -10.03, 21.18], [-6.02, 0.0, 24.37], [-4.01, -10.03, 25.91], [-0.0, 0.0, 27.13], [-10.04, -10.03, 27.12], [-6.01, -0.0, 28.31], [-4.01, -10.03, 29.9], [-8.74, -11.3, 44.46], [-3.45, -1.65, 44.46], [-6.1, -11.29, 43.26], [-10.11, -11.29, 42.29], [-8.1, -10.08, 42.27], [-4.09, -0.45, 41.54], [-6.71, -10.11, 40.15], [-1.47, -0.42, 40.15], [-4.09, -0.46, 38.83], [-8.1, -10.08, 38.01], [-10.1, -11.29, 37.98], [-6.09, -11.28, 37.16], [-8.73, -11.3, 35.83], [-3.46, -1.65, 35.83], [-6.08, -11.27, 34.44], [-2.08, -1.66, 33.72], [-8.1, -0.45, 33.67], [-4.09, -0.46, 33.12], [-0.72, -1.67, 44.46], [-7.46, -4.06, 44.46], [-6.1, -1.66, 43.26], [-2.09, -1.66, 42.29], [-8.1, -0.45, 42.27], [-8.1, -2.86, 41.54], [-6.71, -0.49, 40.15], [-5.48, -2.83, 40.15], [-8.1, -2.86, 38.83], [-8.1, -0.46, 38.02], [-2.08, -1.66, 37.98], [-6.1, -1.66, 37.17], [-0.7, -1.68, 35.83], [-7.47, -4.05, 35.83], [-6.1, -1.67, 34.45], [-6.09, -4.07, 33.69], [-4.09, -2.87, 33.65], [-8.09, -2.85, 33.07], [-8.74, -6.48, 44.46], [-7.46, -8.87, 44.46], [-6.1, -6.47, 43.26], [-10.11, -6.47, 42.29], [-8.1, -5.27, 42.27], [-8.1, -7.68, 41.54], [-6.71, -5.3, 40.15], [-5.48, -7.64, 40.15], [-8.1, -7.68, 38.83], [-8.1, -5.27, 38.01], [-10.1, -6.48, 37.98], [-6.09, -6.47, 37.17], [-8.72, -6.49, 35.83], [-7.47, -8.86, 35.83], [-6.09, -6.46, 34.45], [-6.09, -8.88, 33.7], [-4.09, -7.68, 33.67], [-8.1, -7.67, 33.12], [-4.73, -4.07, 44.46], [-3.45, -6.47, 44.46], [-2.09, -4.07, 43.26], [-6.1, -4.06, 42.29], [-4.09, -2.86, 42.27], [-4.09, -5.27, 41.54], [-2.7, -2.89, 40.15], [-9.49, -5.24, 40.15], [-4.09, -5.27, 38.83], [-4.09, -2.86, 38.01], [-6.09, -4.07, 37.98], [-2.08, -4.07, 37.16], [-4.72, -4.09, 35.83], [-3.46, -6.46, 35.83], [-2.08, -4.07, 34.43], [-10.11, -6.48, 33.72], [-8.1, -5.26, 33.65], [-4.09, -5.28, 33.07], [-4.73, -8.89, 44.46], [-11.47, -11.28, 44.46], [-10.11, -8.88, 43.26], [-6.1, -8.88, 42.29], [-4.09, -7.67, 42.27], [-4.09, -10.08, 41.54], [-2.7, -7.71, 40.15], [-9.49, -10.05, 40.15], [-4.09, -10.08, 38.83], [-4.09, -7.68, 38.02], [-6.09, -8.88, 37.98], [-10.11, -8.89, 37.16], [-4.72, -8.9, 35.83], [-11.48, -11.27, 35.83], [-10.11, -8.89, 34.44], [-10.11, -11.29, 33.7], [-8.1, -10.08, 33.65], [-4.09, -10.08, 33.04]], "largest_force_eV_per_A": 0.029}, "run_times": ["structure search with the learned potential PET-MAD and D3 (198 atoms): 144 s on 16 vCPUs (Intel Xeon).", "r²SCAN+rVV10 potentials and edges of a bulk crystal in our DFT code (6 atoms): 4 s on 16 vCPUs (AMD EPYC).", "HSE06 band edges of a bulk crystal in our DFT code (6 atoms): 10 s on 16 vCPUs (AMD EPYC).", "r²SCAN+rVV10 relaxation of a slab in our DFT code, 5 runs (90 to 198 atoms): 52 to 537 s each on 16 vCPUs (AMD EPYC).", "r²SCAN+rVV10 single point of a slab in our DFT code, 2 runs (198 atoms): 259 to 301 s each on 60 vCPUs (AMD EPYC, Intel Xeon).", "r²SCAN+rVV10 single point of a slab in our DFT code, 3 runs (90 to 108 atoms): 74 to 188 s each on 16 vCPUs (AMD EPYC)."]}